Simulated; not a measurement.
{"formula": "Zr3Mn2Rh", "space_group": "P4/mmm", "property": "altermagnetism and spin splitting", "method": {"name": "r²SCAN", "program": "dft", "known_error": "Its classing of a given order agreed with a second analysis for all 137 antiferromagnets in our tests, so it is as sure as the calculated order and structure."}, "notes": ["The remaining notes are on the crystal's structure and ground state.", "r²SCAN can give a metal moments that are too large, or that the real one lacks, and can choose the wrong order.", "r²SCAN's large moments on Mn made several metals' volumes over 5% too large in our tests."], "caution": "The crystal's structure or ground state is in some doubt; see the notes after the results.", "structure": {"cell": {"a": 3.256, "c": 10.367}, "sites": [["Zr", "1a", 0, 0, 0], ["Zr", "2g", 0, 0, 0.3404], ["Mn", "2h", 0.5, 0.5, 0.1762], ["Rh", "1d", 0.5, 0.5, 0.5]], "relaxed_in": "r²SCAN", "starting_structure": "a guess, made by putting other elements into a known structure and scaling its cell"}, "values": {"is_altermagnet": false, "largest_spin_moment_within_a_sphere_μB": 3.5}, "ground_state": {"method": "r²SCAN", "program": "dft", "energy_above_hull_meV_per_atom": 88, "magnetic_order": "antiferromagnetic", "kind_of_order_is_decided_in_this_method": false}, "notes_on_the_results": {"notes": ["In the calculated order, spins are parallel out to 6.51 Å, and opposed in all of the Mn–Mn pairs at 6.71 Å and in none at 7.28 Å. The real crystal's pattern can be another.", "It isn't an altermagnet, since a translation takes one spin's atoms to the other's, which makes the two spins' bands the same at every k-point. None of the orders that were searched is one.", "The remaining notes are on the crystal's structure and ground state.", "The magnetic order is undecided, since the lowest states are too close to rank with confidence."]}}